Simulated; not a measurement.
{"material": "Pmmn Cu₃Sn(001) on P4₂/mnm GeO₂(101)", "family": "metals on semiconductors and insulators", "design": {"substrate": "GeO2", "film": "Cu3Sn", "fit": 1}, "method": "One abrupt interface between two stoichiometric slabs in vacuum, at 0 K, with the film strained to the substrate. Indices are on the axes of each space group's standard setting. Each crystal was relaxed beforehand in r²SCAN+rVV10 in VASP. The learned potential PET-MAD ranked its faces and endings, and with D3 chose the arrangement, and but for magnetic metals and some other magnets set the film's thinning and inner displacements and each slab's far face, which DFT holds as they are. r²SCAN+rVV10 in our DFT code (PAW, 480 eV, dipole correction) relaxed up to 6 Å on each side of the interface, and the same atoms of each slab alone, for up to three pairs of endings. The values are those of the pair with the highest work of separation less the cost of its two cuts, which is the potential's less what the bare slabs gain in DFT. Band edges are those of the unstrained bulk crystals in HSE06, plus any spin–orbit shift from r²SCAN in VASP, lined up by the atoms' potentials in each slab's middle, and followed to the interface along any field there.", "check_against_measurements": {"summary": "The barriers were compared with published measurements on 249 pairs, whatever face was measured and with a pair's two barriers related by its measured gap, and were 0.45 eV off for electrons and 0.53 for holes (root mean square), with the largest misses on wide gaps. Their differences between two substrates under one metal beat predicting none, though for electrons only narrowly without the gaps of over 5 eV, but those between two metals on one substrate didn't: they were 0.44 eV off against 0.38, though 70% of those measured at 0.2 eV or more had the right sign. The works were compared with those of 62 pairs, mostly from liquid drops on ceramics or glass and then raised by 28% (the median by which the solid metals' calculated surface energies exceed their liquids' measured surface tensions), and were 0.76 J/m² too high on average, most of all on nitrides, SiC and diamond, and their differences were worse than predicting none (1.04 against 0.54 J/m²). The dipole is unchecked. Where two metals' barriers were calculated to differ by 0.65 eV or more, the measured difference was typically a third of that, so a ranking of metals is the calculation's, and may not hold in real contacts. The 25 electron barriers that were calculated at 0.6 eV or less, with 1.5 eV or more for holes, were 0.5 eV too low on average. About a fifth of the library was added after this comparison: most of its magnets, ordered alloys and semimetals, every crystal of over 24 atoms, and those with Pr, Nd or a noble gas. Eleven electron barriers with those metals, seven of them Cr's, were then 0.77 eV off, or 0.43 without Cr on BN, which was 2.2 eV too low. Three more were stopped unfinished.", "properties": {"electron barrier": {"bar": "missed, with an error in a change of substrate of 0.63 eV, against a bar of 0.40 and 1.31 for predicting no change", "least_change_taken_as_resolved": "0.65 eV"}, "hole barrier": {"bar": "missed, with an error in a change of substrate of 0.80 eV, against a bar of 0.40 and 1.71 for predicting no change", "least_change_taken_as_resolved": "0.8 eV"}}, "failed": {"a barrier's change between two metals on one substrate": "an error of 0.44 eV, against a bar of 0.40 and 0.38 for predicting no change", "work of separation": "an error in a change of 1.04 J/m², against a bar of 0.45 and 0.54 for predicting no change"}}, "known_limit": "Against measurements of liquid metals on crystals with a gap, this method's works of separation did worse than predicting no change. They are those of ideal, clean faces, and can be many times the measured ones, above all on diamond, SiC and nitrides.", "warnings": ["Nothing tests how far the two crystals would react in time, or whether this interface could be grown. Other faces, endings or oxygen contents can give very different values."], "substrate": {"formula": "GeO2", "space_group": "P4_2/mnm", "lattice_lengths_A": [4.4, 4.4, 2.875], "face": "(101)", "cells_in_the_ending": 1, "outer_planes_before_relaxing": "O₂, Ge₂ at 0.7 Å, O₂ at 1.5 Å, O₂ at 2.4 Å", "on_the_relaxed_bare_face": "each element's outermost atom lies at a depth of 0.0 Å for O and 0.9 Å for Ge", "hse06_gap_eV": 3.75, "r2scan_rvv10_gap_without_spin_orbit_coupling_eV": 2.51, "spin_orbit_coupling_included": true, "bare_ionisation_energy_eV": 8.62, "bare_electron_affinity_eV": 4.87}, "film": {"formula": "Cu3Sn", "space_group": "Pmmn", "lattice_lengths_A": [4.282, 5.459, 4.757], "face": "(001)", "cells_in_the_ending": 1, "outer_planes_before_relaxing": "CuSn, Cu₂ at 0.9 Å, Cu₂ at 2.4 Å", "on_the_relaxed_bare_face": "each element's outermost atom lies at a depth of 0.0 Å for Sn and 0.4 Å for Cu", "note": "The lattice lengths are the unstrained crystal's, and the bare levels the strained film's.", "bare_work_function_eV": 4.69}, "fit": "1 cell of Cu₃Sn(001) on 1 of GeO₂(101), with [100] along [010], in 23.1 Å² and 72 atoms; the film is strained by +2.8% and −3.7% in the plane and +0.8% along its normal", "values": {"electron_barrier_eV": 0.91, "hole_barrier_eV": 2.84, "work_of_separation_J_per_m2": 0.94, "shortest_distance_across_A": 2.04, "interface_dipole_eV": -1.09}, "standard_errors": {}, "definitions": {"electron_barrier_eV": "The substrate's conduction edge less the Fermi level.", "hole_barrier_eV": "The Fermi level less the substrate's valence edge.", "work_of_separation_J_per_m2": "The energy to part the interface into two relaxed slabs, with the film still strained.", "shortest_distance_across_A": "The shortest distance between an atom of the substrate and one of the film.", "interface_dipole_eV": "How far joining raises the film's levels against the substrate's, from where a common vacuum level puts them."}, "search": ["the learned potential PET-MAD, with D3's dispersion, relaxed 32 placings, and has a work of separation of 0.97 J/m² for this one", "GeO₂ ends, before relaxing and in one cell of its face, in O₂, Ge₂ at 0.7 Å, O₂ at 1.5 Å, O₂ at 2.4 Å", "Cu₃Sn ends, before relaxing and in one cell of its face, in CuSn, Cu₂ at 0.9 Å, Cu₂ at 2.4 Å"], "other_endings": [], "bonding": "shortest distance across 2.04 Å (Cu–O, the film's atom first); contacts within 1.17 times their covalent radii and 0.7 Å of both atoms' shortest: Cu–O 8.6 per nm² at 2.04–2.07 Å, Sn–Ge 4.3 per nm² at 2.71 Å", "structure": {"cell_A": [[4.4, 0.0, 0.0], [0.0, 5.256, 0.0], [0.0, 0.0, 46.08]], "symbols": "O O Ge Ge O O O O Ge Ge O O O O Ge Ge O O O O Ge Ge O O O O Ge Ge O O O O Ge Ge O O O O Ge Ge O O O O Ge Ge O O Sn Cu Cu Cu Cu Cu Cu Sn Sn Cu Cu Cu Cu Cu Cu Sn Sn Cu Cu Cu Cu Cu Cu Sn", "substrate_atoms": 48, "positions_from_the_learned_potential_A": [[1.47, 4.31, 6.53], [0.73, 1.68, 6.53], [0.38, 0.2, 7.4], [1.81, 2.83, 7.4], [2.98, 1.63, 8.08], [3.62, 4.26, 8.09], [1.28, 3.01, 9.12], [0.92, 0.39, 9.12], [4.36, 4.18, 9.81], [2.24, 1.55, 9.81], [3.08, 0.06, 10.56], [3.52, 2.69, 10.56], [1.35, 1.47, 11.48], [0.85, 4.1, 11.48], [0.0, 2.61, 12.22], [2.2, 5.24, 12.22], [3.06, 3.73, 12.96], [3.54, 1.11, 12.96], [1.34, 5.17, 13.89], [0.86, 2.54, 13.89], [0.0, 1.04, 14.63], [2.2, 3.66, 14.63], [3.06, 2.16, 15.37], [3.54, 4.79, 15.37], [1.34, 3.59, 16.3], [0.86, 0.97, 16.3], [0.0, 4.72, 17.04], [2.2, 2.09, 17.04], [3.06, 0.59, 17.77], [3.54, 3.22, 17.77], [1.34, 2.02, 18.71], [0.86, 4.65, 18.71], [0.0, 3.15, 19.44], [2.2, 0.52, 19.44], [3.06, 4.29, 20.2], [3.54, 1.65, 20.19], [1.33, 0.46, 21.13], [0.86, 3.08, 21.11], [0.01, 1.57, 21.85], [2.17, 4.22, 21.85], [3.07, 2.73, 22.53], [3.51, 0.11, 22.62], [1.3, 4.1, 23.52], [0.83, 1.54, 23.56], [4.3, 5.22, 24.31], [2.28, 2.58, 24.15], [2.97, 1.19, 25.08], [3.37, 3.75, 25.07], [2.53, 2.63, 39.55], [2.53, 0.0, 39.17], [0.34, 3.97, 38.61], [0.34, 1.3, 38.61], [2.53, 3.92, 37.08], [2.53, 1.35, 37.08], [0.33, 2.63, 36.46], [0.33, 0.01, 36.2], [2.53, 2.63, 34.72], [2.53, 0.01, 34.52], [0.33, 3.95, 33.82], [0.33, 1.32, 33.82], [2.53, 3.94, 32.32], [2.53, 1.33, 32.32], [0.28, 2.63, 31.6], [0.35, 0.01, 31.46], [2.44, 2.62, 29.88], [2.43, 5.24, 29.12], [0.2, 3.97, 29.19], [0.21, 1.28, 29.17], [3.24, 3.86, 27.11], [3.26, 1.38, 27.11], [1.08, 2.64, 27.33], [1.07, 0.01, 26.76]], "relaxed_positions_A": [[1.47, 4.31, 6.53], [0.73, 1.68, 6.53], [0.38, 0.2, 7.4], [1.81, 2.83, 7.4], [2.98, 1.63, 8.08], [3.62, 4.26, 8.09], [1.28, 3.01, 9.12], [0.92, 0.39, 9.12], [4.36, 4.18, 9.81], [2.24, 1.55, 9.81], [3.08, 0.06, 10.56], [3.52, 2.69, 10.56], [1.35, 1.47, 11.48], [0.85, 4.1, 11.48], [0.0, 2.61, 12.22], [2.2, 5.24, 12.22], [3.06, 3.73, 12.96], [3.54, 1.11, 12.96], [1.34, 5.17, 13.89], [0.86, 2.54, 13.89], [0.0, 1.04, 14.63], [2.2, 3.66, 14.63], [3.06, 2.16, 15.37], [3.54, 4.79, 15.37], [1.34, 3.59, 16.3], [0.86, 0.97, 16.3], [0.0, 4.72, 17.04], [2.2, 2.09, 17.04], [3.06, 0.59, 17.77], [3.54, 3.22, 17.77], [1.34, 2.02, 18.71], [0.86, 4.65, 18.71], [0.0, 3.15, 19.44], [2.2, 0.52, 19.44], [3.06, 4.28, 20.19], [3.55, 1.64, 20.18], [1.34, 0.45, 21.12], [0.87, 3.07, 21.1], [0.02, 1.57, 21.85], [2.18, 4.22, 21.85], [3.08, 2.72, 22.53], [3.51, 0.1, 22.62], [1.29, 4.08, 23.5], [0.84, 1.53, 23.55], [4.32, 5.21, 24.32], [2.29, 2.57, 24.14], [2.97, 1.18, 25.07], [3.36, 3.75, 25.06], [2.36, 2.62, 39.69], [2.36, -0.01, 39.31], [0.17, 3.95, 38.75], [0.17, 1.29, 38.75], [2.36, 3.91, 37.22], [2.36, 1.33, 37.22], [0.16, 2.62, 36.59], [0.16, -0.01, 36.33], [2.36, 2.62, 34.86], [2.36, -0.01, 34.65], [0.16, 3.94, 33.95], [0.16, 1.3, 33.95], [2.36, 3.93, 32.46], [2.36, 1.31, 32.46], [0.13, 2.62, 31.75], [0.19, -0.0, 31.52], [2.32, 2.61, 30.04], [2.37, 5.23, 29.09], [0.1, 3.97, 29.24], [0.11, 1.27, 29.23], [3.27, 3.86, 27.09], [3.28, 1.4, 27.1], [1.12, 2.64, 27.48], [1.07, 0.02, 26.77]], "largest_force_eV_per_A": 0.055}, "run_times": ["structure search with the learned potential PET-MAD and D3 (72 atoms): 192 s on 16 vCPUs (AMD EPYC).", "r²SCAN+rVV10 potentials and edges of a bulk crystal in our DFT code (6 atoms): 4 s on 16 vCPUs (AMD EPYC).", "HSE06 band edges of a bulk crystal in our DFT code (6 atoms): 5 s on 16 vCPUs (AMD EPYC).", "r²SCAN+rVV10 relaxation of a slab in our DFT code, 3 runs (24 to 72 atoms): 59 to 300 s each on 16 vCPUs (Intel Xeon).", "r²SCAN+rVV10 single point of a slab in our DFT code, 3 runs (24 to 72 atoms): 40 to 564 s each on 16 vCPUs (Intel Xeon)."]}